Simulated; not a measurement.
{"what": "One Ar atom of 25 eV hits GaN(0001), with three Cl for every four top Ga atoms, along the normal, as an ion from a plasma would", "aimed_at": "a point 0.1 Å from the middle of the widest gap between the top atoms", "series": "Other records change one of the energy, the projectile, the angle, the aim and the surface.", "method": "Born–Oppenheimer dynamics on r²SCAN forces from plane-wave PAW DFT in VASP, at a cutoff of 400 eV, with the PAW files N_GW_new, Ga_d_GW, H_GW, Cl_h and Ar_GW, the Γ point, Gaussian smearing of 0.08 eV and no dipole correction. Our script moved the atoms by velocity Verlet, with a varying time step. The slab was relaxed in r²SCAN, to forces of 0.03 eV/Å, and starts at rest, with no thermal or zero-point motion. The Ar arrives as a neutral atom with 25 eV far from the surface, and stands for an ion that has been neutralised on its way in. The atoms at the slab's back are on weak springs, with friction and a mass of at least 16 daltons, so that they take up the shock as a deep solid would. Atoms over 4.1 Å to the side of the first contact have a weaker friction, which takes up what would have spread sideways, unless the projectile has touched them or they're off their sites. Spin-polarised states are tried as atoms come loose. They're also tried every 70 steps while a bond is broken. If a trial's state is lower, and the atom or group that gains the moment is loose, that gets the difference back as motion, having been pulled back by too high a state. Otherwise the difference is lost. Whatever comes clear of the slab is taken out of the cell, and its energy is corrected for the rest of its way by calculating it and the slab apart. The run ends 60 fs after the last atom had 1 eV or was on its way out, or at a limit of time or steps. It goes on for up to 510 fs after the hardest collision while a halogen, or a projectile heavier than He, is driven in and most of the energy is potential, since it may then rebound. If a bond has changed, an atom other than H is over 2 Å from its place, or the slab has gained or lost an atom, it's then relaxed with its back held, which is a sudden quench.", "surface": "The slab was cut from the bulk crystal, with 4 bilayers, and H on three in four of the back's N atoms, which fills its bands. The lowest 2 bilayers and those H are held. The best arrangements from annealing with the learned potential PET-MAD-S were at most 0.01 eV lower in DFT. The slab is undoped, so the field of the crystal's spontaneous polarisation isn't screened by carriers. In the pattern that was calculated for this cell, two Cl in three lean into uneven bridges. For this impact it was thickened by 5.1 Å of its crystal. The cell is Ga₇₂Cl₉N₇₂H₉, over 105 Å², and 16.7 Å thick. Here only 33 atoms count as its back, and the rest are free.", "known_errors": "This is one trajectory, and no yield or mean. The first collision changes smoothly with the aim and the energy, but what leaves and what damage stays can change wholly with a shift of a few tenths of an Å, as a real surface's vibrations would bring. The surface is undamaged, where one under a plasma is soon disordered. The electrons stay in their ground state, so an ion's neutralisation energy and any heating of the electrons are left out. Along the part of its path that lies no more than 1 Å outside the slab, Lindhard and Scharff's formula puts the projectile's loss to them at 2.1 eV (9% of its energy), which is only a rough guide for so slow an atom, and ignores the slab's gap, which should lessen it. The usual cells' sizes and frictions were tested with the learned potential NEP89 and a ZBL repulsion, on 780 impacts of Ar at 25 to 75 eV on 13 surfaces, against cells of about 800 to 1,500 atoms, which for the amorphous ones were wider but no deeper. The projectile's fate was the same in 97%, and the energy that it kept differed by a mean 0.4% of the impact's. Where either cell lost an atom off its top, both lost as many in about 70%. The counts of broken bonds differed by 28% of their mean. This sort of impact hasn't been checked against measurements.", "depths": "Depths count down from the host's top, which is the highest atom of its own elements in the slab at rest, outside any loose molecule, and are negative above that. Bonds are judged by distance.", "first_atoms_near_the_line_of_flight_in_r²SCAN": [{"atom": "Ga", "depth_Å": 0.12, "off_the_line_by_Å": 0.89, "bonded_to": "1 Cl and 3 N", "its_shortest_bond_Å": 1.93, "Bader_charge_e": 1.62}, {"atom": "N", "depth_Å": 0.74, "off_the_line_by_Å": 0.96, "bonded_to": "4 Ga", "its_shortest_bond_Å": 1.94, "Bader_charge_e": -1.57}, {"atom": "Ga", "depth_Å": 2.69, "off_the_line_by_Å": 1.03, "bonded_to": "4 N", "its_shortest_bond_Å": 1.94, "Bader_charge_e": 1.6}, {"atom": "N", "depth_Å": 3.35, "off_the_line_by_Å": 0.81, "bonded_to": "4 Ga", "its_shortest_bond_Å": 1.94, "Bader_charge_e": -1.61}], "outcome_in_r²SCAN": "The Ar is reflected, and keeps 2.54 eV (10.1% of its energy). Nothing else leaves within 312 fs. No bond is left broken or new.", "the_trajectory_in_r²SCAN": {"fs": 312, "steps": 130, "the_projectile's_greatest_depth_Å": -0.71, "its_closest_approaches_Å": {"Cl": 2.29, "Ga": 1.63, "N": 1.97}, "what_came_clear": [{"what": "Ar", "through": "the top", "clear_after_fs": 203, "kinetic_energy_far_away_eV": 2.54, "degrees_from_the_normal": 13, "turned_by_degrees": 167, "cost_of_the_rest_of_its_way_when_taken_out_eV": 0.02}], "greatest_kinetic_energy_of_one_of_the_slab's_atoms_eV": {"N": {"in_the_trajectory": 1.41, "from_a_head-on_collision_of_two_free_atoms": 19.22}, "Ga": {"in_the_trajectory": 5.81, "from_a_head-on_collision_of_two_free_atoms": 23.16}, "Cl": {"in_the_trajectory": 1.49, "from_a_head-on_collision_of_two_free_atoms": 24.91}}, "where_the_energy_is_at_the_end_eV": {"the_motion_of_all_that_left": 2.54, "the_motion_of_all_that_stayed": 7.15, "potential_energy": 10.99, "taken_up_by_friction": 4.66, "lost_by_the_total's_error": -0.33}, "some_steps": {"columns": ["fs", "the projectile's depth, Å", "its kinetic energy, eV", "its nearest atom, Å", "the slab's kinetic energy, eV", "the potential energy, eV"], "rows": [[1.2, -4.77, 25.03, "Cl 3.68", 0.0, -0.03], [7.1, -4.12, 24.92, "Cl 3.18", 0.0, 0.1], [13.0, -3.47, 24.2, "Cl 2.74", 0.01, 0.83], [19.1, -2.83, 22.12, "Cl 2.42", 0.1, 2.83], [25.6, -2.18, 19.24, "Cl 2.29", 0.68, 5.16], [32.5, -1.54, 16.53, "Ga 1.93", 2.05, 6.46], [40.8, -0.94, 7.02, "Ga 1.63", 5.55, 12.57], [42.7, -0.86, 5.57, "Ga 1.68", 7.21, 12.3], [77.6, -1.25, 2.87, "Ga 2.47", 8.79, 13.44], [116.9, -2.51, 2.34, "Cl 3.18", 6.03, 16.43], [155.8, -3.8, 2.51, "Cl 3.35", 8.55, 13.27], [195.1, -5.15, 2.56, "Cl 3.89", 11.4, 9.5], [237.0, null, null, null, 10.87, 8.98], [278.4, null, null, null, 8.35, 10.46]]}}, "the_hardest_collision": {"about": "The step with the greatest force on the projectile, before anything had left. Its potential energy counts from the slab at rest and the projectile far away, and is a single point in each method on r²SCAN's structures.", "fs": 40.8, "depth_Å": -0.94, "nearest_atom": "Ga", "distance_Å": 1.63, "r²SCAN_force_eV_per_Å": 31.6, "the_projectile's_kinetic_energy_eV": 7.02, "potential_energy_eV": {"r²SCAN": 12.57, "r²SCAN+rVV10": 12.3, "PBEsol": 11.69, "RPBE": 13.52}, "the_methods'_spread": "1.83 eV, which is 7% of the impact's energy"}, "starting_structure": {"about": "36 atoms at and beneath the first contact, relaxed in r²SCAN. All places are in Cartesian Å, with x and y from the aim, and z from the host's top. The line of flight crosses x = y = 0 at z = 0.00.", "cell": [[-5.503, 9.531, 0.0], [-11.006, 0.0, 0.0], [0.0, 0.0, 30.7]], "r²SCAN_gap_on_these_k-points_eV": 2.55, "atoms": ["Cl 2.81 -1.25 2.10", "Cl -1.01 -2.13 1.84", "Cl 1.25 1.77 1.80", "Cl -2.06 0.97 1.80", "Cl -1.10 4.23 1.80", "Ga -2.39 -0.83 0.00", "Ga 2.96 2.38 0.00", "Ga 3.00 -4.12 -0.01", "Ga 3.02 -0.90 -0.04", "Ga 0.21 -2.44 -0.09", "Ga -2.46 -4.08 -0.09", "Ga 0.35 0.82 -0.12", "Ga 0.17 3.94 -0.12", "Ga -2.45 2.21 -0.13", "N 2.07 -2.51 -0.66", "N -3.32 -2.44 -0.66", "N 4.86 -0.85 -0.68", "N 2.00 3.92 -0.73", "N -0.58 -0.77 -0.74", "N 2.19 0.72 -0.75", "N -3.45 0.67 -0.75", "N -0.64 -4.03 -0.77", "N -0.65 2.32 -0.79", "Ga 2.10 -2.45 -2.64", "Ga -3.37 -2.43 -2.64", "Ga 2.14 0.73 -2.68", "Ga -0.63 -0.82 -2.69", "Ga -3.41 0.72 -2.69", "Ga -0.64 -4.03 -2.71", "Ga -0.64 2.33 -2.74", "N 3.03 -0.87 -3.31", "N 0.28 -2.43 -3.33", "N -2.47 -0.86 -3.33", "N 3.03 2.34 -3.32", "N 0.30 0.75 -3.35", "N -2.48 2.30 -3.35"]}, "run_times": ["r²SCAN relaxation in VASP (162 atoms): 3,050 s on 32 vCPUs (AMD EPYC).", "single points of a free atom or molecule in VASP, in several spin states (r²SCAN) (1 atoms): 32 s on 16 vCPUs (AMD EPYC).", "a leg of a r²SCAN trajectory in VASP, 3 runs (163 atoms): 1,970 to 7,249 s each on 32 vCPUs (AMD EPYC).", "single points in VASP (r²SCAN, r²SCAN+rVV10, PBEsol, RPBE), 2 runs (162 to 163 atoms): 369 to 408 s each on 32 vCPUs (AMD EPYC, Intel Xeon).", "single points of a free atom or molecule in VASP, in several spin states (r²SCAN, r²SCAN+rVV10, PBEsol, RPBE) (1 atoms): 54 s on 16 vCPUs (AMD EPYC).", "r²SCAN relaxation in VASP, after an impact (162 atoms): 2,396 s on 32 vCPUs (AMD EPYC).", "r²SCAN single point in VASP, with Bader's charges by critic2 (162 atoms): 350 s on 32 vCPUs (AMD EPYC)."]}